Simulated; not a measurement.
{"formula": "AgGaSnTe4", "space_group": "I-4", "property": "band gap", "method": {"name": "HSE06, without phonons or spin–orbit coupling, but for the values that name the coupling", "program": "dft", "known_error": "In our tests on 80 compounds of Cu or Ag, HSE06 missed the measured gap by 0.35 eV on average, and was usually too narrow."}, "notes": ["The change that spin–orbit coupling makes to the gap is from HSE06 made self-consistent with it.", "Coordinates of k are in the reciprocal axes of the conventional cell."], "values": {"band_gap_eV": 1.2, "gap_type": "indirect", "valence_top_at": "Γ", "conduction_bottom_at": "zone-boundary point k = (0, 0, 1)", "least_direct_gap_eV": 1.45, "least_direct_gap_at": "Γ", "band_gap_with_spin_orbit_eV": 0.93, "least_direct_gap_with_spin_orbit_eV": 1.15}, "structure": {"cell": {"a": 6.221, "c": 11.883}, "sites": [["Ag", "2a", 0, 0, 0], ["Ga", "2c", 0, 0.5, 0.25], ["Sn", "2b", 0, 0, 0.5], ["Te", "8g", 0.2374, 0.2626, 0.6422]], "relaxed_in": "r²SCAN+rVV10", "starting_structure": "a guess, made by putting other elements into another crystal's structure, and relaxing or resizing it with learned potentials"}, "ground_state": {"method": "r²SCAN+rVV10", "program": "dft", "energy_above_hull_meV_per_atom": 11, "band_gap_eV": 0.8, "band_gap_with_spin_orbit_eV": 0.57, "magnetic_order": "none"}, "run_times": {"this_property": ["HSE06 single point with band energies (7 atoms, 75 k-points, bands at 2 k-points): 48 s on 16 vCPUs (Intel Xeon).", "HSE06 single point (7 atoms, 75 k-points): 45 s on 16 vCPUs (AMD EPYC).", "HSE06 single point (7 atoms, 16 k-points): 11 s on 16 vCPUs (AMD EPYC).", "HSE06+SOC single point (7 atoms, 16 k-points): 40 s on 16 vCPUs (AMD EPYC).", "Together these used 38 vCPU-minutes."]}}